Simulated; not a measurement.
{"formula": "Cs2Pt(CN)4", "space_group": "Imma", "property": "effective masses", "method": {"name": "r²SCAN without spin–orbit coupling or phonons, as the bare bands' conductivity masses, averaged over each edge's carriers at 300 K", "program": "The DFT code and BoltzTraP2 26.3.1", "known_error": "In our tests against HSE06 with spin–orbit coupling, r²SCAN's mean masses were 8% off for the electrons of 12 semiconductors and 13% off for the holes of nine, which were mostly too light."}, "notes": ["A carrier's mass is the harmonic mean over directions.", "The distance to the next band is the least at one k-point, among the states within 0.1 eV of the edge.", "Spin–orbit coupling on its heavy atoms can change the masses markedly.", "Values are capped at 50 mₑ. A heavier mass is only rough, and the interpolation's noise can make it far too light.", "Coordinates of k are in the reciprocal axes of the conventional cell.", "The remaining notes are on the crystal's structure and ground state.", "The gap in r²SCAN is typically 20 to 30% too narrow, by our tests.", "With spin–orbit coupling a gap in r²SCAN is usually too narrow, so it needn't be nearer the real one than the gap without."], "structure": {"cell": {"a": 7.956, "b": 11.516, "c": 11.478}, "sites": [["Cs", "4a", 0, 0, 0], ["Cs", "4e", 0, 0.25, 0.7161], ["Pt", "4c", 0.25, 0.25, 0.25], ["C", "8g", 0.25, 0.0779, 0.25], ["C", "8i", 0.2336, 0.25, 0.078], ["N", "8g", 0.25, 0.5232, 0.25], ["N", "8i", 0.2162, 0.25, 0.9773]], "relaxed_in": "r²SCAN", "starting_structure": "a guess, made by putting other elements into another crystal's structure, and relaxing or resizing it with learned potentials"}, "values": {"electron_mass_mₑ": 0.88, "electron_masses_by_direction_mₑ": {"along a": 0.41, "along b": 1.9, "along c": 2.2}, "electron_density_of_states_mass_mₑ": 1.1, "effective_density_of_conduction_states_at_300_K_per_cm3": 2.7e+19, "conduction_bottom_at": "zone-boundary point k = (0, 1, 0)", "distance_to_the_next_conduction_band_eV": 2.03, "hole_mass_mₑ": 1.7, "hole_masses_by_direction_mₑ": {"along a": 0.58, "along b": "over 50", "along c": "over 50"}, "hole_density_of_states_mass_mₑ": 7.1, "effective_density_of_valence_states_at_300_K_per_cm3": 4.7e+20, "valence_top_at": "zone-boundary point k = (0, 1, 0)", "distance_to_the_next_valence_band_eV": 0.61}, "ground_state": {"method": "r²SCAN", "program": "dft", "energy_above_hull_meV_per_atom": 0, "magnetic_order": "none"}, "notes_on_the_results": {"notes": ["Holes, whose edge lies at the zone-boundary point k = (0, 1, 0): 0.58 mₑ along a, 1700 along b and 2100 along c, with a harmonic mean of 1.74. Their density-of-states mass, with all bands and valleys, is 7.08 mₑ. At the edge's own wavevector, the next band lies 0.71 eV lower. Among the states within 0.1 eV of the edge, that vertical distance falls to about 0.61 eV."]}, "run_times": {"this_property": ["r²SCAN single point with band energies, 6 runs (22 atoms, 3×3×3 k-mesh): from 13 s (bands at 24 k-points) to 30 s (bands at 133 k-points) on 16 vCPUs, summing to 2.2 min.", "BoltzTraP2, band interpolation and Boltzmann transport (22 atoms, 2 bands, 517 irreducible k-points): 6 s on 4 vCPUs (Intel Xeon).", "Together these used 36 vCPU-minutes."]}}